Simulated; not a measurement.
{"title": "Ordered monolayers of R–PO(OH)₂ (R = dodecyl) on bare rutile SnO₂(110)", "method": "Plane-wave PAW DFT in VASP 6.6.1, at 0 K with no vibrations. rev-vdW-DF2 relaxed the structures, and r²SCAN+rVV10, optB88-vdW and BEEF-vdW are single points on those. The three vdW-DFs use VASP's recommended PAW datasets at 500 eV, and r²SCAN+rVV10 harder ones at 600 eV. The single points have real-space projectors, a dipole correction and on a metal a finer mesh of k-points than the relaxations. Smearing is Gaussian, of 0.15 eV on a metal and otherwise 0.03, and energies are extrapolated to none. At each density, rigid molecules with extended chains were packed from random starts, the learned potential PET-MAD-S with D3 relaxed and varied the best of those, and DFT relaxed the lowest few. The free molecule is the lowest of up to four conformers, with its chain extended. A second search on the potential began from the lowest arrangements of the heads and their protons that it had found with ethyl tails.", "known_errors": "This kind of calculation missed our marks against measured monolayers, each of which was compared at its measured density, or else at the one with the lowest energy per molecule. For 33 layers the change of work function was off by 0.5 to 0.6 eV (69 to 87%, by the functional), mostly too negative, which is about as poor as guessing one value. Only 8 of those were measured from a clean face, and there rev-vdW-DF2 was off by 0.4 eV (56%). The tilts of 22 were off by 23° (109%), mostly too large. The thicknesses of 13 were off by 18%, and the densities of 18 by 19%, both mostly too small. The energies are unchecked. A second, harder search of 55 random layers found a packing over 0.1 eV lower for 3 of them, by up to 0.3 eV (16%). It moved their changes of work function, which depend strongly on the packing, by about 0.14 eV (12%) on average, and by up to 1.6 eV. Finer k-points moved 16 layers' energies by at most 0.02 eV (0.3% on average). The layer is a perfect crystal with at most three molecules in its cell, on a flat face. So small a cell can space the heads unevenly, which overstates a layer's crowding. A real layer has disordered chains, domains and pinholes, and may rebuild the face, as thiolates do on Cu, Ag and Au by binding adatoms. The search started from the stated form of the head, with acidic protons free to move, so another form may be lower. No barrier to forming the layer, or to its falling apart, was calculated. The energies leave out the entropy that a gas loses on binding, and any solvent, so they don't by themselves say which density forms. ", "face": {"name": "bare rutile SnO₂(110)", "made": "The slab was cut from the bulk crystal, with 4 trilayers, of which the lowest 2 are held. Its back is bare and relaxed. It keeps the lattice constants of r²SCAN+rVV10, and was relaxed again in each layer's own cell.", "caveat": "Binding on this face changes with the number of layers. On the bare slab, split water is bound about 0.1 eV (6%) more weakly than with five or six."}, "molecule": {"formula": "C₁₂H₂₇O₃P", "smiles": "OP(=O)(O)CCCCCCCCCCCC", "R": "dodecyl"}, "equation": "R–PO(OH)₂ → RPO₃H* + H*", "notation": "* marks what is on the face, and a negative energy is downhill from the clean face and the gas. The H* is on one of the face's anions. A tilt is from the face's normal, and the thickness runs from the clean face's highest atom to each molecule's highest, both other than H, and is averaged over the cell's molecules. The change of work function is that of the vacuum level over the face, against that under the slab. It leaves out band bending.", "layers": [{"molecules_per_nm²": 4.66, "area_per_molecule_Å²": 21.5, "molecules_in_the_cell": 2, "k_points": "3×3", "energy_of_the_equation_per_molecule_eV": {"rev-vdW-DF2": -3.45, "r²SCAN+rVV10": -3.8, "optB88-vdW": -4.0, "BEEF-vdW": -2.68}, "energy_per_area_in_rev-vdW-DF2_eV_per_nm²": -16.1, "change_of_work_function_eV": {"rev-vdW-DF2": -2.1, "r²SCAN+rVV10": -2.14, "optB88-vdW": -2.09, "BEEF-vdW": -2.03}, "tilt_of_each_tail_degrees": [38, 36], "thickness_Å": 14.7, "gauche_bonds_within_the_cell's_tails": 0, "each_molecule's_bonds_to_the_face_Å": ["none", "O–Sn 2.11, O–Sn 2.14"], "packings_relaxed_with_the_potential": 476, "DFT's_other_packings_above_it_eV_per_molecule": [0.04, 0.06], "notes_on_the_results": {"doubts": ["Not every molecule has a bond to the face, going by distances."]}}, {"molecules_per_nm²": 3.11, "area_per_molecule_Å²": 32.2, "molecules_in_the_cell": 2, "k_points": "2×3", "energy_of_the_equation_per_molecule_eV": {"rev-vdW-DF2": -4.17, "r²SCAN+rVV10": -4.62, "optB88-vdW": -4.7, "BEEF-vdW": -3.48}, "energy_per_area_in_rev-vdW-DF2_eV_per_nm²": -12.9, "change_of_work_function_eV": {"rev-vdW-DF2": -1.35, "r²SCAN+rVV10": -1.39, "optB88-vdW": -1.34, "BEEF-vdW": -1.28}, "tilt_of_each_tail_degrees": [53, 60], "thickness_Å": 10.3, "gauche_bonds_within_the_cell's_tails": 0, "each_molecule's_bonds_to_the_face_Å": ["O–Sn 2.10, O–Sn 2.12", "O–Sn 2.07"], "packings_relaxed_with_the_potential": 479, "DFT's_other_packings_above_it_eV_per_molecule": [0.02, 0.16], "doubts": ["Some of these results are doubtful; see the notes after them."], "notes_on_the_results": {"doubts": ["A proton has passed between the cell's heads, which hold 0 and 2 acidic H, so the equation gives only their average form."]}}, {"molecules_per_nm²": 2.33, "area_per_molecule_Å²": 42.9, "molecules_in_the_cell": 1, "k_points": "3×3", "energy_of_the_equation_per_molecule_eV": {"rev-vdW-DF2": -4.55, "r²SCAN+rVV10": -5.13, "optB88-vdW": -5.05, "BEEF-vdW": -3.84}, "energy_per_area_in_rev-vdW-DF2_eV_per_nm²": -10.6, "change_of_work_function_eV": {"rev-vdW-DF2": -1.25, "r²SCAN+rVV10": -1.27, "optB88-vdW": -1.24, "BEEF-vdW": -1.16}, "tilt_of_each_tail_degrees": [65], "thickness_Å": 8.2, "gauche_bonds_within_the_cell's_tails": 0, "each_molecule's_bonds_to_the_face_Å": ["O–Sn 2.06, O–Sn 2.07"], "packings_relaxed_with_the_potential": 240, "DFT's_other_packings_above_it_eV_per_molecule": [0.05, 0.1], "notes_on_the_results": {"doubts": ["Protons moved as it relaxed. In each cell the molecules have given 2 to the face, where by the equation they give 1. The values are of the relaxed structure."]}}], "between_the_densities": {"molecules_per_nm²_with_the_lowest_energy_per_molecule": {"rev-vdW-DF2": 2.33, "r²SCAN+rVV10": 2.33, "optB88-vdW": 2.33, "BEEF-vdW": 2.33}, "one_density_is_within_0.05_eV_of_the_lowest_in_every_method": true, "energy_of_each_added_molecule_eV": {"from 2.33 to 3.11 per nm²": {"rev-vdW-DF2": -3.0, "r²SCAN+rVV10": -3.1, "optB88-vdW": -3.7, "BEEF-vdW": -2.4}, "from 3.11 to 4.66 per nm²": {"rev-vdW-DF2": -2.0, "r²SCAN+rVV10": -2.2, "optB88-vdW": -2.6, "BEEF-vdW": -1.1}}, "note": "An added molecule's energy is a small difference between two layers, which magnifies their errors several times."}, "structure_of_one_layer": {"molecules_per_nm²": 3.11, "cell_Å": [[-9.087, 1.833, 0.0], [1.224, -7.332, 0.0], [0.0, 0.0, 54.0]], "atoms_Å": ["O -4.55 0.92 1.00 held", "Sn -2.62 -1.83 2.57 held", "Sn -2.01 -5.50 2.16 held", "O -2.03 0.10 2.29 held", "O -3.22 -3.77 2.29 held", "O -4.55 0.92 3.62 held", "O -2.62 -1.83 4.56 held", "Sn -4.55 0.92 5.63 held", "Sn -3.93 -2.75 5.90 held", "O -2.76 -4.42 5.74 held", "O -1.26 -6.58 5.75 held", "O -2.62 -1.83 7.17 held", "O -4.55 0.93 7.78", "Sn -2.63 -1.83 9.25", "Sn -2.01 -5.49 9.10", "O -2.06 0.16 9.17", "O -3.19 -3.81 9.19", "O -4.54 0.91 10.46", "O -0.05 0.00 11.30", "Sn -4.56 0.94 12.54", "Sn -3.93 -2.71 12.68", "O -2.78 -4.40 12.56", "O -1.27 -6.52 12.64", "O -2.61 -1.82 13.97", "O -0.70 -4.58 1.00 held", "Sn -0.00 -0.00 2.57 held", "Sn 0.61 -3.67 2.16 held", "O -7.27 -3.56 2.29 held", "O -0.60 -1.94 2.29 held", "O -0.70 -4.58 3.62 held", "O -0.00 0.00 4.56 held", "Sn -0.70 -4.58 5.63 held", "Sn -1.31 -0.92 5.90 held", "O -0.14 -2.59 5.74 held", "O -7.72 -2.91 5.75 held", "O -0.00 -0.00 7.17 held", "O -0.70 -4.58 7.77", "Sn -0.01 0.00 9.24", "Sn 0.60 -3.66 9.11", "O -7.30 -3.51 9.20", "O -0.57 -1.98 9.19", "O -0.71 -4.58 10.45", "O -5.21 -3.63 11.31", "Sn -0.72 -4.53 12.55", "Sn -1.35 -0.90 12.65", "O -0.16 -2.55 12.44", "O -7.74 -2.90 12.47", "O 0.06 -0.02 13.95", "O -7.17 -0.92 1.00 held", "Sn -5.24 -3.67 2.57 held", "Sn -5.86 -0.00 2.16 held", "O -4.65 -1.73 2.29 held", "O -5.84 -5.60 2.29 held", "O -7.17 -0.92 3.62 held", "O -5.24 -3.67 4.56 held", "Sn -7.17 -0.92 5.63 held", "Sn -6.56 -4.58 5.90 held", "O -6.61 1.08 5.74 held", "O -5.10 -1.08 5.75 held", "O -5.24 -3.67 7.17 held", "O -7.18 -0.91 7.77", "Sn -5.24 -3.65 9.25", "Sn -5.86 0.01 9.09", "O -4.68 -1.68 9.17", "O -5.81 -5.64 9.22", "O -7.15 -0.92 10.44", "O -2.68 -1.77 11.30", "Sn -7.19 -0.90 12.51", "Sn -6.56 -4.58 12.55", "O -6.62 1.07 12.54", "O -5.14 -1.04 12.68", "O -5.27 -3.71 13.96", "O -7.40 -1.08 14.61", "P -8.23 -2.22 15.36", "O -9.58 -2.51 14.63", "O -7.37 -3.47 15.52", "C -8.60 -1.50 16.97", "C -9.09 -0.05 16.98", "C -9.28 0.46 18.41", "C -9.62 1.95 18.51", "C -9.90 2.38 19.95", "C -10.20 3.88 20.10", "C -10.54 4.29 21.53", "C -10.83 5.78 21.68", "C -11.19 6.19 23.11", "C -11.50 7.69 23.25", "C -11.87 8.10 24.67", "C -12.25 9.58 24.78", "H -7.93 -4.86 14.71", "H -9.33 -2.18 17.46", "H -7.66 -1.59 17.55", "H -10.04 0.03 16.42", "H -8.36 0.59 16.45", "H -8.36 0.26 18.99", "H -10.08 -0.13 18.91", "H -10.50 2.16 17.87", "H -8.79 2.54 18.08", "H -9.04 2.12 20.59", "H -10.75 1.80 20.34", "H -11.04 4.15 19.44", "H -9.33 4.46 19.75", "H -9.70 4.01 22.20", "H -11.41 3.70 21.88", "H -11.66 6.06 21.00", "H -9.95 6.36 21.34", "H -10.37 5.92 23.79", "H -12.07 5.61 23.45", "H -12.32 7.96 22.56", "H -10.62 8.28 22.91", "H -12.71 7.48 25.02", "H -11.03 7.89 25.35", "H -12.52 9.86 25.81", "H -13.12 9.81 24.13", "H -11.42 10.23 24.46", "O -3.19 -0.56 15.97", "P -4.37 0.44 15.94", "O -4.61 1.12 14.59", "O -5.70 -0.27 16.40", "C -4.04 1.70 17.16", "C -5.23 2.62 17.43", "C -4.83 3.79 18.33", "C -6.00 4.67 18.74", "C -5.55 5.86 19.59", "C -6.69 6.80 20.00", "C -6.22 7.95 20.88", "C -7.34 8.91 21.29", "C -6.85 10.06 22.17", "C -7.95 11.02 22.60", "C -7.44 12.18 23.46", "C -8.54 13.15 23.89", "H -6.34 -0.52 15.65", "H -3.69 1.21 18.08", "H -3.19 2.27 16.74", "H -6.05 2.04 17.91", "H -5.64 3.00 16.48", "H -4.09 4.41 17.79", "H -4.32 3.40 19.23", "H -6.74 4.07 19.30", "H -6.52 5.04 17.84", "H -4.79 6.43 19.03", "H -5.04 5.49 20.50", "H -7.47 6.22 20.54", "H -7.18 7.20 19.09", "H -5.43 8.52 20.35", "H -5.74 7.55 21.79", "H -8.13 8.35 21.81", "H -7.81 9.33 20.38", "H -6.06 10.62 21.64", "H -6.36 9.63 23.08", "H -8.73 10.47 23.17", "H -8.46 11.42 21.70", "H -6.93 11.78 24.35", "H -6.66 12.73 22.89", "H -8.13 14.00 24.46", "H -9.29 12.65 24.52", "H -9.07 13.57 23.01", "H -2.96 -1.16 15.05", "H -5.87 -3.39 14.72"]}, "run_times": ["rev-vdW-DF2 relaxation of a molecule in VASP, with the learned potential PET-MAD-S choosing the steps, 4 runs (43 atoms): 391 to 605 s each on 32 vCPUs (AMD EPYC, Intel Xeon).", "single points of a molecule in VASP, in rev-vdW-DF2, optB88-vdW, BEEF-vdW (43 atoms): 412 s on 32 vCPUs (AMD EPYC).", "single points of a molecule in VASP, in r²SCAN+rVV10 (43 atoms): 683 s on 32 vCPUs (AMD EPYC).", "search over packings with the learned potential PET-MAD-S and D3, 20 runs (74 to 158 atoms): 1,035 to 1,959 s each on 32 vCPUs (AMD EPYC, Intel Xeon).", "rev-vdW-DF2 relaxation in VASP, with the learned potential PET-MAD-S choosing the steps, 12 runs (72 to 158 atoms): 675 to 5,095 s each on 32 vCPUs (AMD EPYC, Intel Xeon).", "rev-vdW-DF2 relaxation in VASP, with the learned potential PET-MAD-S choosing the steps, 4 runs (48 atoms): 791 to 1,204 s each on 16 vCPUs (AMD EPYC, Intel Xeon).", "single points in VASP, in rev-vdW-DF2, optB88-vdW, BEEF-vdW, 4 runs (72 to 158 atoms): 758 to 1,788 s each on 32 vCPUs (AMD EPYC).", "single points in VASP, in r²SCAN+rVV10, 6 runs (48 to 158 atoms): 1,517 to 4,616 s each on 32 vCPUs (AMD EPYC, Intel Xeon).", "single points in VASP, in rev-vdW-DF2, with spin, 3 runs (91 to 158 atoms): 937 to 1,349 s each on 32 vCPUs (AMD EPYC).", "single points in VASP, in rev-vdW-DF2, optB88-vdW, BEEF-vdW, 2 runs (48 atoms): 1,401 to 1,519 s each on 16 vCPUs (AMD EPYC).", "search over packings with the learned potential PET-MAD-S and D3, 10 runs (61 to 91 atoms): 212 to 478 s each on 16 vCPUs (AMD EPYC, Intel Xeon)."]}